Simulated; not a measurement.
{"formula": "Sc3MnSi3", "space_group": "C2/m", "property": "Bader charges", "method": {"name": "r²SCAN, with Bader's analysis of the density", "program": "our DFT code", "known_error": "In our tests on over 100 crystals, our DFT code's and VASP's mean charges of an element differed by 0.01 e in the median, and by about 0.3 e at most, in perchlorates, where our DFT code's match a calculation with all the electrons."}, "notes": ["Sites are numbered by element in the order of the structure's list, and are given only where an element's atoms differ by 0.05 e or more.", "A Bader charge is not an oxidation state: in a salt it's usually smaller, and in an alloy it also counts how the atoms share the space.", "Our own script averages the atoms' charges, and gives any maximum of the density on a bond between two like atoms of a non-metal or metalloid to those atoms.", "Electrons between the atoms, as in an electride, count as an atom's unless the density has a maximum there.", "The remaining notes are on the crystal's structure and ground state.", "r²SCAN can give a metal moments that are too large, or that the real one lacks, and can choose the wrong order."], "values": {"mean_charges_e": {"Sc": 1.49, "Mn": -0.09, "Si": -1.46}, "charges_of_unlike_sites_e": {"Si1": -1.24, "Si2": -1.51, "Si3": -1.64}, "mean_basin_volumes_Å3": {"Sc": 11.8, "Mn": 15.3, "Si": 23.8}}, "structure": {"cell": {"a": 10.089, "b": 3.996, "c": 12.872, "beta": 109.87}, "sites": [["Sc", "4i", 0.0172, 0, 0.3757], ["Sc", "4i", 0.1042, 0, 0.9227], ["Sc", "4i", 0.2398, 0, 0.2272], ["Mn", "4i", 0.2586, 0, 0.5925], ["Si", "4i", 0.3746, 0, 0.4542], ["Si", "4i", 0.386, 0, 0.9246], ["Si", "4i", 0.4652, 0, 0.7676]], "relaxed_in": "r²SCAN", "starting_structure": "a guess, made by putting other elements into another crystal's structure, and relaxing or resizing it with learned potentials"}, "ground_state": {"method": "r²SCAN", "program": "our DFT code", "energy_above_hull_meV_per_atom": 10, "magnetic_order": "antiferromagnetic"}, "run_times": {"this_property": ["Our DFT code, r²SCAN single point with Bader charges (28 atoms, 240 k-points, spin-polarised): 3.3 min on 16 vCPUs (AMD EPYC)."]}}